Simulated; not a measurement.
{"series": "Single impacts of F at 5 eV on bare W(110), along the normal", "what_changes": "the aim", "about": "These values are gathered from the members' own records, and the series may have further members that aren't given here. A pair of members is compared in the methods that have both. The methods disagree on it if two put it in opposite orders, each by more than any stated margin, and it's otherwise too close to tell if one is within that margin. Signs are counted likewise. A percentage is null where the mean size is within the margin. Agreement between methods doesn't show that they're right.", "quantities": [{"quantity": "the share of its energy that the projectile takes away, in %", "methods_and_checks": ["Each value is from one trajectory of a neutral atom into a slab at rest, by Born–Oppenheimer dynamics in VASP in the functional that is named. It hasn't been checked against measurements. The periodic cells are small, which can change what leaves and the damage. Such cells were tested against much larger ones with Ar, on a learned potential. Where either cell lost an atom off its top, both lost as many in about 70%. The counts of broken bonds differed by 28% of their mean. Bonds are judged by distance."], "members": [{"member": "a point 0.1 Å from the highest W atom", "note": "In r²SCAN: The F is reflected, and keeps 3.59 eV (71.8% of its energy). Nothing else leaves within 104 fs. No bond is left broken or new. Its own record lists a doubt.", "r²SCAN": 71.8}, {"member": "point 1 of an evenly scattered sequence", "note": "In r²SCAN: The F is reflected, and keeps 1.90 eV (38.1% of its energy). Nothing else leaves within 239 fs. No bond is left broken or new.", "r²SCAN": 38.1}]}, {"quantity": "the projectile's greatest depth beneath the host's highest atom, in Å", "methods_and_checks": ["Each value is from one trajectory of a neutral atom into a slab at rest, by Born–Oppenheimer dynamics in VASP in the functional that is named. It hasn't been checked against measurements."], "members": [{"member": "a point 0.1 Å from the highest W atom", "note": "Its own record lists a doubt.", "r²SCAN": -1.39}, {"member": "point 1 of an evenly scattered sequence", "r²SCAN": -1.11}]}, {"quantity": "the greatest kinetic energy of any of the slab's atoms, in eV", "methods_and_checks": ["Each value is from one trajectory of a neutral atom into a slab at rest, by Born–Oppenheimer dynamics in VASP in the functional that is named. It hasn't been checked against measurements."], "members": [{"member": "a point 0.1 Å from the highest W atom", "note": "Its own record lists a doubt.", "r²SCAN": 1.78}, {"member": "point 1 of an evenly scattered sequence", "r²SCAN": 1.55}]}, {"quantity": "the potential energy at the step with the greatest force on the projectile, in eV", "methods_and_checks": ["Single points in VASP on structures from one r²SCAN trajectory for each member, counted from the slab at rest and the projectile far away. All the methods share those structures, and what an impact leaves is partly chance, so their agreement doesn't make a jump between members a trend. No such energy has been checked against a measurement."], "members": [{"member": "a point 0.1 Å from the highest W atom", "note": "Its own record lists a doubt.", "r²SCAN": 4.68, "r²SCAN+rVV10": 4.58, "PBEsol": 4.13, "RPBE": 5.36}, {"member": "point 1 of an evenly scattered sequence", "r²SCAN": 2.43, "r²SCAN+rVV10": 2.32, "PBEsol": 1.88, "RPBE": 3.12}], "agreement": {"margin": 0.2, "all methods": {"on_each_member's_sign": {"agree": 2, "disagree": 0}, "on_each_pair's_order": {"agree": 1, "disagree": 0}}, "r²SCAN+rVV10 against r²SCAN": {"on_each_member's_sign": {"agree": 2, "disagree": 0}, "on_each_pair's_order": {"agree": 1, "disagree": 0}, "mean_difference": -0.105, "mean_absolute_difference_as_percent_of_the_mean_size": 3.0, "mean_absolute_difference_in_changes_between_members_as_percent_of_their_mean_size": 0.4}, "PBEsol against r²SCAN": {"on_each_member's_sign": {"agree": 2, "disagree": 0}, "on_each_pair's_order": {"agree": 1, "disagree": 0}, "mean_difference": -0.55, "mean_absolute_difference_as_percent_of_the_mean_size": 15.5, "mean_absolute_difference_in_changes_between_members_as_percent_of_their_mean_size": 0.0}, "RPBE against r²SCAN": {"on_each_member's_sign": {"agree": 2, "disagree": 0}, "on_each_pair's_order": {"agree": 1, "disagree": 0}, "mean_difference": 0.685, "mean_absolute_difference_as_percent_of_the_mean_size": 19.3, "mean_absolute_difference_in_changes_between_members_as_percent_of_their_mean_size": 0.4}}}]}